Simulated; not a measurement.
{"reaction": "Ni(tmeda)Cl2 + H → Ni(CH3N(CH3)CH2CHN(CH3)CH3)Cl2 + H2", "what": "Abstraction in the gas: H takes H from C.", "abbreviations": {"tmeda": "tetramethylethylenediamine, C6H16N2"}, "about": "One reaction of two uncharged molecules in the gas. The first is a precursor for atomic layer or chemical vapour deposition, a fragment of one or the product of its earlier exchanges, and the other a co-reactant, etchant, by-product or radical that it may meet. Such reactions run where doses overlap, and are only analogues of those on a surface. The reaction was listed by rule, so the same pair may react faster in another way, and its molecules may never have been made. Each is taken as a monomer, though some, such as BH3 and many of Al's, dimerise. Formulas show which atoms are joined, and no multiple bonds.", "method": {"program": "PySCF 2.15.1, in Gaussian basis sets with density fitting. Elements beyond Kr have scalar-relativistic core potentials, and lighter ones no relativity.", "search": "The learned potential OrbMol-v2 searched each molecule's shapes, conformers and spins. It sought the path from random guesses with the bonds half made, and by drawing the free molecules together, and followed each saddle down on both sides. Isomers of one complex are taken to interconvert freely.", "structures": "The lowest few forms of each molecule and the lowest path's saddles were relaxed in ωB97X-D3(BJ), in def2-TZVP with def2-SVP on C and H. So were that path's intermediates, and the reactants' complex and the deepest one where the potential binds them by over 34 kJ/mol, in one whole spin. That functional also gave the harmonic vibrations (by finite differences), the dipoles, the Mayer bond orders and the Hirshfeld charges, whose free atoms are spherical, spin-restricted Hartree–Fock ones.", "energies": "Single points on those structures in def2-TZVPD, with no counterpoise correction. ωB97M-V is the main method, and each molecule has the spin that is lowest in it. Open shells are unrestricted, and so is a singlet saddle, pair's complex or molecule with a partly filled d shell, where ωB97X-D3(BJ) finds that lower. Those states were tested for stability only in that functional, from which the others start. The d⁰ molecules of Cr, Ru and Os were tested too, unless a doubt says otherwise, but are taken as open shells only where all four functionals prefer that by 8 kJ/mol or more, since exact exchange favours it. Other singlet molecules are restricted and untested. r²SCAN has no exact exchange, and usually puts barriers too low. Spin–orbit coupling is left out, but for the levels of free O, OH and halogen atoms, which are from separate first-order PBE0 runs in our DFT code.", "thermal_terms": "Ideal gases at 1 bar, of rigid rotors with unscaled harmonic vibrations, each in one conformer. The entropy of modes under about 100 cm⁻¹ is damped by Grimme's formula. All the methods share these terms.", "rates": "Transition-state theory from the free reactants over each saddle, with Eckart's tunnelling. That is in series with their meeting, as hard spheres 5 Å across, and with the products' parting, by detailed balance with such a meeting (or for a single product, with its falling apart at kT/h). They're forward rates, in the limit of high pressure, with any complex in a steady state. An error of 10 kJ/mol changes one eightfold at 300 °C. The shared entropies' error can be tenfold too, and isn't in the spread."}, "known_errors": ["Against measurements on small molecules, ωB97M-V missed three of our five marks. Its reaction enthalpies are off by 7 kJ/mol on average (8%) in 27 cases with no transition metal, which passed, and by 20 (24%) in 14 with one, which missed. Its 16 rates of abstraction are off threefold on average, which passed. Its 12 other rates are off twentyfold, and their changes between like cases by 106%, which missed. The worst are its only two of transition metals: Ti(NMe2)4 with NH3 is ten million times too slow, for no known reason, and Fe(CO)4 with H2, which changes spin, 20,000 times too fast. Its 20 activation energies are off by 7 kJ/mol (42%), which missed. In that order CCSD(T), which lacks that Ti case, is off by 6%, 16%, elevenfold, eightfold and 21%. Four more cases have no calculated rate. Nearly all the rates are of silanes and germanes, and none is of Mo, W, Ru, Rh or Ir, nor of an exchange between centres, a silylation, an addition to an oxo or a transfer of O.", "In 47 random cases with a rate, most of them small, a separate search from other random starts gave one over ten times higher in 1 (2%), by 300,000 times, and over ten times lower in 2.", "DFT refines only the potential's lowest saddle for a stage, unless that fails. "], "molecules": {"Ni(tmeda)Cl2": {"spin": "triplet", "reacting_bonds": ["C–H 1.11 Å, order 0.93"], "charges_e": ["Ni +0.28", "C -0.02"], "dipole_D": 8.09, "symmetry_number": 2}, "H": {"spin": "doublet", "dipole_D": 0.0, "symmetry_number": 1}, "Ni(CH3N(CH3)CH2CHN(CH3)CH3)Cl2": {"spin": "doublet", "charges_e": ["Ni +0.19"], "dipole_D": 7.64, "symmetry_number": 1}, "H2": {"spin": "singlet", "reacting_bonds": ["H–H 0.76 Å, order 1.00"], "dipole_D": 0.0, "symmetry_number": 2}}, "reaction_enthalpy_at_298_K_kJ_mol": {"ωB97M-V": -56.0, "PW6B95-D3(BJ)": -81.8, "PBE0-D3(BJ)": -66.5, "r²SCAN-D4": -101.1, "range": "45.1 kJ/mol, 59% of their mean size", "signs": "agree"}, "of_which_zero_point_kJ_mol": -10.1, "reaction_entropy_at_298_K_J_mol_K": 34.2, "ωB97M-V_reaction_free_energy_at_1_bar_kJ_mol": {"100 °C": -68.5, "200 °C": -71.6, "300 °C": -74.7, "400 °C": -77.8}, "paths": [{"whole_spin": "doublet", "tries": 176, "path": "The lowest found. A lower one may exist.", "stages": [{"saddle_between": "the reactants' complex and the products' complex, by descents in DFT", "imaginary_mode_cm-1": "952i", "enthalpy_over_the_free_reactants_at_298_K_kJ_mol": {"ωB97M-V": 70.3, "PW6B95-D3(BJ)": 33.6, "PBE0-D3(BJ)": 43.6, "r²SCAN-D4": 9.5, "range": "60.8 kJ/mol, 155% of their mean size", "signs": "agree"}, "of_which_zero_point_kJ_mol": -7.8, "entropy_at_298_K_J_mol_K": -76.9, "parting": ["C–H 1.95 Å, order 0.20"], "forming": ["H–H 0.82 Å, order 0.69"], "other_bonds_between_the_two": ["Ni–H 1.77 Å, order 0.22"], "charge_on_the_first_reactants_atoms_e": -0.01, "spin_on_them": 1.01, "structure_Å": "Ni 0.00 0.00 0.00; C 1.71 4.50 -2.30; H 1.49 3.98 -3.25; H 2.76 4.31 -2.02; H 1.56 5.58 -2.44; N 0.82 4.00 -1.26; C -0.62 4.29 -1.44; H -0.95 5.03 -0.70; H -1.19 3.35 -1.34; H -0.76 4.70 -2.45; C 1.27 3.23 -0.32; H 2.36 3.14 -0.26; H 1.54 1.52 -1.22; C 0.44 2.82 0.86; H 0.66 3.59 1.63; H -0.63 2.86 0.61; N 0.71 1.48 1.38; C 2.11 1.28 1.74; H 2.22 0.27 2.17; H 2.74 1.29 0.84; H 2.46 2.04 2.46; C -0.16 1.24 2.55; H -1.21 1.37 2.24; H -0.02 0.20 2.87; H 0.07 1.92 3.39; Cl 1.28 -1.71 0.50; Cl -1.79 1.08 -0.81; H 1.13 0.82 -1.09"}], "lowest_complexes_found": [{"what": "the reactants' complex", "enthalpy_over_the_free_reactants_at_298_K_kJ_mol": {"ωB97M-V": -101.6, "PW6B95-D3(BJ)": -103.4, "PBE0-D3(BJ)": -98.0, "r²SCAN-D4": -138.4, "range": "40.4 kJ/mol, 37% of their mean size", "signs": "agree"}, "entropy_at_298_K_J_mol_K": -115.7, "parting": ["C–H 1.10 Å, order 0.91"], "forming": ["H–H 4.13 Å, order 0.00"], "other_bonds_between_the_two": ["Ni–H 1.41 Å, order 0.80"], "charge_on_the_first_reactants_atoms_e": -0.02, "spin_on_them": 1.1}]}], "rates": {"°C": [100, 200, 300, 400], "log10_rate_constant_cm3_per_molecule_and_s": {"ωB97M-V": [-20.0, -17.9, -16.5, -15.5], "PW6B95-D3(BJ)": [-14.9, -13.9, -13.2, -12.7], "PBE0-D3(BJ)": [-16.3, -15.0, -14.1, -13.4], "r²SCAN-D4": [-11.6, -11.3, -11.0, -10.8], "range": [8.4, 6.6, 5.5, 4.7]}, "ωB97M-V_log10_chance_per_collision": [-11.4, -9.3, -8.0, -7.0], "ωB97M-V_limited_at_300_°C_by": "a saddle", "ωB97M-V_tunnelling_factor_at_the_highest_saddle": [1.9, 1.5, 1.3, 1.2]}, "doubts": ["Some of these results are doubtful; see the notes after them."], "notes_on_the_results": {"doubts": ["Ni(CH3N(CH3)CH2CHN(CH3)CH3)Cl2 mixes spins (⟨S²⟩ is 1.17 in ωB97M-V, for 0.75), so one determinant describes it poorly, and nothing was projected out.", "The doublet saddle mixes spins (⟨S²⟩ is 0.85 in ωB97M-V, for 0.75), so one determinant describes it poorly, and nothing was projected out."]}, "run_times": ["search over shapes, conformers and spins, with the learned potential OrbMol-v2, 2 runs (26 to 27 atoms): 125 to 150 s each on 16 vCPUs (AMD EPYC, Intel Xeon).", "ωB97X-D3(BJ) relaxations and vibrations, and single points in four functionals, in PySCF, 2 runs (26 to 27 atoms): 5,583 to 8,752 s each on 16 vCPUs (Intel Xeon).", "ωB97X-D3(BJ) relaxations and vibrations, and single points in four functionals, in PySCF, 2 runs (1 to 2 atoms): 3 to 8 s each on 4 vCPUs (AMD EPYC).", "search over shapes, conformers and spins, with the learned potential OrbMol-v2 (2 atoms): 12 s on 4 vCPUs (Intel Xeon).", "search for a reaction's path, with the learned potential OrbMol-v2, 2 runs (28 atoms): 579 to 852 s each on 16 vCPUs (AMD EPYC, Intel Xeon).", "ωB97X-D3(BJ) saddle search and vibrations, and single points in four functionals, in PySCF (28 atoms): 11,892 s on 16 vCPUs (Intel Xeon).", "ωB97X-D3(BJ) relaxation of a complex, its vibrations, and single points in four functionals, in PySCF (28 atoms): 5,960 s on 16 vCPUs (Intel Xeon)."]}